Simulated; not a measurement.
{"material": "P6₃/mmc Pr(0001) on P6₃/mmc AgAlO₂(11-20)", "family": "metals on semiconductors and insulators", "design": {"substrate": "AgAlO2", "film": "Pr", "fit": 1}, "method": "One abrupt interface between two stoichiometric slabs in vacuum, at 0 K, with the film strained to the substrate. Indices are on the axes of each space group's standard setting. Each crystal was relaxed beforehand in r²SCAN+rVV10 in VASP. The learned potential PET-MAD ranked its faces and endings, and with D3 chose the arrangement, and but for magnetic metals and some other magnets set the film's thinning and inner displacements and each slab's far face, which DFT holds as they are. r²SCAN+rVV10 in our DFT code (PAW, 480 eV, dipole correction) relaxed up to 6 Å on each side of the interface, and the same atoms of each slab alone, for up to three pairs of endings. The values are those of the pair with the highest work of separation less the cost of its two cuts, which is the potential's less what the bare slabs gain in DFT. Band edges are those of the unstrained bulk crystals in HSE06, plus any spin–orbit shift from r²SCAN in VASP, lined up by the atoms' potentials in each slab's middle, and followed to the interface along any field there.", "check_against_measurements": {"summary": "The barriers were compared with published measurements on 249 pairs, whatever face was measured and with a pair's two barriers related by its measured gap, and were 0.45 eV off for electrons and 0.53 for holes (root mean square), with the largest misses on wide gaps. Their differences between two substrates under one metal beat predicting none, though for electrons only narrowly without the gaps of over 5 eV, but those between two metals on one substrate didn't: they were 0.44 eV off against 0.38, though 70% of those measured at 0.2 eV or more had the right sign. The works were compared with those of 62 pairs, mostly from liquid drops on ceramics or glass and then raised by 28% (the median by which the solid metals' calculated surface energies exceed their liquids' measured surface tensions), and were 0.76 J/m² too high on average, most of all on nitrides, SiC and diamond, and their differences were worse than predicting none (1.04 against 0.54 J/m²). The dipole is unchecked. Where two metals' barriers were calculated to differ by 0.65 eV or more, the measured difference was typically a third of that, so a ranking of metals is the calculation's, and may not hold in real contacts. The 25 electron barriers that were calculated at 0.6 eV or less, with 1.5 eV or more for holes, were 0.5 eV too low on average. About a fifth of the library was added after this comparison: most of its magnets, ordered alloys and semimetals, every crystal of over 24 atoms, and those with Pr, Nd or a noble gas. Eleven electron barriers with those metals, seven of them Cr's, were then 0.77 eV off, or 0.43 without Cr on BN, which was 2.2 eV too low. Three more were stopped unfinished.", "properties": {"electron barrier": {"bar": "missed, with an error in a change of substrate of 0.63 eV, against a bar of 0.40 and 1.31 for predicting no change", "least_change_taken_as_resolved": "0.65 eV"}, "hole barrier": {"bar": "missed, with an error in a change of substrate of 0.80 eV, against a bar of 0.40 and 1.71 for predicting no change", "least_change_taken_as_resolved": "0.8 eV"}}, "failed": {"a barrier's change between two metals on one substrate": "an error of 0.44 eV, against a bar of 0.40 and 0.38 for predicting no change", "work of separation": "an error in a change of 1.04 J/m², against a bar of 0.45 and 0.54 for predicting no change"}}, "known_limit": "Against measurements of liquid metals on crystals with a gap, this method's works of separation did worse than predicting no change. They are those of ideal, clean faces, and can be many times the measured ones, above all on diamond, SiC and nitrides.", "warnings": ["The 4f electrons of Pr are held in the core, as for a trivalent atom, by pslibrary's PAW files with an added f projector that was set by agreement with VASP.", "Nothing tests how far the two crystals would react in time, or whether this interface could be grown. Other faces, endings or oxygen contents can give very different values."], "caution": "Some of these results are doubtful; see the notes after them.", "substrate": {"formula": "AgAlO2", "space_group": "P6_3/mmc", "lattice_lengths_A": [2.869, 2.869, 12.224], "face": "(11-20)", "cells_in_the_ending": 1, "outer_planes_before_relaxing": "Ag₂Al₂O₄, Ag₂Al₂O₄ at 1.4 Å, Ag₂Al₂O₄ at 2.9 Å", "on_the_relaxed_bare_face": "each element's outermost atom lies at a depth of 0.0 Å for Ag, 0.1 Å for O and 0.4 Å for Al", "hse06_gap_eV": 2.88, "r2scan_rvv10_gap_without_spin_orbit_coupling_eV": 1.92, "spin_orbit_coupling_included": true, "bare_ionisation_energy_eV": 6.08, "bare_electron_affinity_eV": 3.2}, "film": {"formula": "Pr", "space_group": "P6_3/mmc", "lattice_lengths_A": [3.727, 3.727, 11.948], "face": "(0001)", "cells_in_the_ending": 1, "outer_planes_before_relaxing": "Pr, Pr at 3.0 Å", "note": "The lattice lengths are the unstrained crystal's, and the bare levels the strained film's.", "bare_work_function_eV": 3.34}, "fit": "10 cells of Pr(0001) on 2 of AgAlO₂(11-20), with [5-4-10] along [1-100], in 121.5 Å² and 248 atoms; the film is strained by +3.5% and −2.4% in the plane and −0.9% along its normal", "values": {"electron_barrier_eV": 0.51, "hole_barrier_eV": 2.37, "work_of_separation_J_per_m2": 2.76, "shortest_distance_across_A": 2.28, "interface_dipole_eV": -0.36}, "standard_errors": {}, "definitions": {"electron_barrier_eV": "The substrate's conduction edge less the Fermi level.", "hole_barrier_eV": "The Fermi level less the substrate's valence edge.", "work_of_separation_J_per_m2": "The energy to part the interface into two relaxed slabs, with the film still strained.", "shortest_distance_across_A": "The shortest distance between an atom of the substrate and one of the film.", "interface_dipole_eV": "How far joining raises the film's levels against the substrate's, from where a common vacuum level puts them."}, "search": ["the learned potential PET-MAD, with D3's dispersion, relaxed 32 placings, and has a work of separation of 2.71 J/m² for this one", "AgAlO₂ ends, before relaxing and in one cell of its face, in Ag₂Al₂O₄, Ag₂Al₂O₄ at 1.4 Å, Ag₂Al₂O₄ at 2.9 Å", "Pr ends, before relaxing and in one cell of its face, in Pr, Pr at 3.0 Å", "the potential has no spin, and was given La in place of Pr"], "other_endings": [], "bonding": "shortest distance across 2.28 Å (Pr–O, the film's atom first); contacts within 1.17 times their covalent radii and 0.7 Å of both atoms' shortest: Pr–O 14.8 per nm² at 2.28–2.88 Å, Pr–Ag 4.1 per nm² at 2.99–3.04 Å", "structure": {"cell_A": [[-9.939, 0.0, 0.0], [-4.97, -12.224, 0.0], [0.0, 0.0, 43.2]], "symbols": "Ag Ag Al Al O O O O Ag Ag Al Al O O O O Ag Ag Al Al O O O O Ag Ag Al Al O O O O Ag Ag Al Al O O O O Ag Ag Al Al O O O O Ag Ag Al Al O O O O Ag Ag Al Al O O O O Ag Ag Al Al O O O O Ag Ag Al Al O O O O Ag Ag Al Al O O O O Ag Ag Al Al O O O O Ag Ag Al Al O O O O Ag Ag Al Al O O O O Ag Ag Al Al O O O O Ag Ag Al Al O O O O Ag Ag Al Al O O O O Ag Ag Al Al O O O O Ag Ag Al Al O O O O Ag Ag Al Al O O O O Ag Ag Al Al O O O O Ag Ag Al Al O O O O Ag Ag Al Al O O O O Ag Ag Al Al O O O O Ag Ag Al Al O O O O Ag Ag Al Al O O O O Pr Pr Pr Pr Pr Pr Pr Pr Pr Pr Pr Pr Pr Pr Pr Pr Pr Pr Pr Pr Pr Pr Pr Pr Pr Pr Pr Pr Pr Pr Pr Pr Pr Pr Pr Pr Pr Pr Pr Pr", "substrate_atoms": 208, "positions_from_the_learned_potential_A": [[-6.46, -9.17, 7.27], [-8.44, -3.06, 7.27], [-4.97, -0.0, 7.63], [-9.94, -6.12, 7.63], [-6.43, -11.29, 7.33], [-8.48, -0.94, 7.34], [-8.48, -5.18, 7.33], [-6.43, -7.05, 7.33], [-9.04, -9.17, 8.77], [-5.87, -3.06, 8.76], [-2.48, -0.0, 8.69], [-7.45, -6.11, 8.69], [-9.05, -11.24, 8.85], [-5.86, -0.98, 8.85], [-5.86, -5.13, 8.85], [-9.05, -7.09, 8.85], [-6.59, -9.17, 10.22], [-8.32, -3.06, 10.22], [-4.97, -0.0, 10.31], [-9.94, -6.11, 10.31], [-6.61, -11.28, 10.23], [-8.3, -0.95, 10.23], [-8.3, -5.17, 10.23], [-6.61, -7.06, 10.23], [-9.1, -9.17, 11.67], [-5.81, -3.06, 11.67], [-7.46, -12.22, 11.66], [-7.45, -6.11, 11.66], [-9.11, -11.27, 11.7], [-5.8, -0.96, 11.7], [-5.8, -5.16, 11.7], [-9.11, -7.07, 11.7], [-6.63, -9.17, 13.12], [-8.28, -3.06, 13.12], [-4.97, 0.0, 13.12], [-9.94, -6.11, 13.12], [-6.63, -11.27, 13.12], [-8.28, -0.95, 13.12], [-8.28, -5.16, 13.12], [-6.63, -7.07, 13.12], [-9.11, -9.17, 14.55], [-5.8, -3.06, 14.55], [-2.48, 0.0, 14.55], [-7.45, -6.11, 14.55], [-9.11, -11.27, 14.55], [-5.8, -0.95, 14.55], [-5.8, -5.16, 14.55], [-9.11, -7.07, 14.55], [-6.63, -9.17, 15.99], [-8.28, -3.06, 15.99], [-4.97, 0.0, 15.99], [-9.94, -6.11, 15.99], [-6.63, -11.27, 15.99], [-8.28, -0.95, 15.99], [-8.28, -5.16, 15.99], [-6.63, -7.07, 15.99], [-9.11, -9.17, 17.42], [-5.8, -3.06, 17.42], [-2.48, 0.0, 17.42], [-7.45, -6.11, 17.42], [-9.11, -11.27, 17.42], [-5.8, -0.95, 17.42], [-5.8, -5.16, 17.42], [-9.11, -7.07, 17.42], [-6.63, -9.17, 18.86], [-8.28, -3.06, 18.86], [-4.97, 0.0, 18.86], [-9.94, -6.11, 18.86], [-6.63, -11.27, 18.86], [-8.28, -0.95, 18.86], [-8.28, -5.16, 18.86], [-6.63, -7.07, 18.86], [-9.09, -9.17, 20.34], [-5.83, -3.08, 20.35], [-2.45, -0.01, 20.24], [-7.48, -6.13, 20.23], [-9.08, -11.29, 20.25], [-5.82, -0.97, 20.24], [-5.82, -5.18, 20.34], [-9.13, -7.07, 20.24], [-6.6, -9.2, 21.94], [-8.35, -3.08, 21.93], [-4.95, -0.02, 21.56], [-9.99, -6.23, 21.69], [-6.58, -11.27, 21.79], [-8.29, -0.99, 21.83], [-8.35, -5.16, 21.73], [-6.63, -7.14, 21.65], [-8.82, -9.3, 24.09], [-5.78, -3.2, 23.33], [-2.53, -0.05, 23.04], [-7.52, -6.2, 22.97], [-9.1, -11.24, 22.92], [-5.72, -1.03, 22.95], [-5.86, -5.44, 23.29], [-9.05, -7.33, 22.85], [-6.48, -8.54, 25.07], [-7.82, -3.1, 25.1], [-4.9, -0.0, 24.18], [-9.74, -6.7, 24.4], [-6.21, -11.4, 25.83], [-8.87, -0.3, 26.17], [-8.17, -5.84, 24.6], [-5.51, -5.74, 26.15], [-11.43, -9.17, 7.27], [-3.47, -3.06, 7.27], [-9.94, -0.0, 7.63], [-4.97, -6.12, 7.63], [-11.4, -11.29, 7.33], [-3.51, -0.94, 7.34], [-3.51, -5.18, 7.33], [-11.4, -7.05, 7.33], [-4.07, -9.17, 8.77], [-10.84, -3.06, 8.76], [-7.45, -0.0, 8.69], [-12.42, -6.11, 8.69], [-14.02, -11.24, 8.85], [-0.89, -0.98, 8.85], [-10.83, -5.13, 8.85], [-4.08, -7.09, 8.85], [-11.56, -9.17, 10.22], [-3.35, -3.06, 10.22], [-0.0, -0.0, 10.31], [-4.97, -6.11, 10.31], [-11.58, -11.28, 10.23], [-3.33, -0.95, 10.23], [-3.33, -5.17, 10.23], [-11.58, -7.06, 10.23], [-4.13, -9.17, 11.67], [-10.78, -3.06, 11.67], [-12.43, -12.22, 11.66], [-2.49, -6.11, 11.66], [-14.08, -11.27, 11.7], [-0.83, -0.96, 11.7], [-10.77, -5.16, 11.7], [-4.14, -7.07, 11.7], [-11.6, -9.17, 13.12], [-3.31, -3.06, 13.12], [-9.94, 0.0, 13.12], [-4.97, -6.11, 13.12], [-11.6, -11.27, 13.12], [-3.31, -0.95, 13.12], [-3.31, -5.16, 13.12], [-11.6, -7.07, 13.12], [-4.14, -9.17, 14.55], [-10.77, -3.06, 14.55], [-7.45, 0.0, 14.55], [-12.42, -6.11, 14.55], [-14.08, -11.27, 14.55], [-0.83, -0.95, 14.55], [-10.77, -5.16, 14.55], [-4.14, -7.07, 14.55], [-11.6, -9.17, 15.99], [-3.31, -3.06, 15.99], [-9.94, 0.0, 15.99], [-4.97, -6.11, 15.99], [-11.6, -11.27, 15.99], [-3.31, -0.95, 15.99], [-3.31, -5.16, 15.99], [-11.6, -7.07, 15.99], [-4.14, -9.17, 17.42], [-10.77, -3.06, 17.42], [-7.45, 0.0, 17.42], [-12.42, -6.11, 17.42], [-14.08, -11.27, 17.42], [-0.83, -0.95, 17.42], [-10.77, -5.16, 17.42], [-4.14, -7.07, 17.42], [-11.6, -9.17, 18.86], [-3.31, -3.06, 18.86], [-9.94, 0.0, 18.86], [-4.97, -6.11, 18.86], [-11.6, -11.27, 18.86], [-3.31, -0.95, 18.86], [-3.31, -5.16, 18.86], [-11.6, -7.07, 18.86], [-4.14, -9.19, 20.36], [-10.76, -3.07, 20.35], [-7.46, -0.0, 20.26], [-2.51, -6.14, 20.25], [-14.07, -11.3, 20.38], [-0.81, -0.95, 20.36], [-10.81, -5.18, 20.36], [-4.15, -7.08, 20.26], [-11.59, -9.21, 21.87], [-3.29, -3.12, 21.78], [-9.91, -0.0, 21.83], [-4.99, -6.24, 21.7], [-11.57, -11.28, 21.7], [-3.28, -1.02, 21.67], [-3.35, -5.2, 21.79], [-11.64, -7.14, 21.68], [-3.87, -8.93, 24.86], [-10.52, -2.89, 24.71], [-12.31, -12.22, 23.08], [-2.55, -6.24, 23.07], [-13.89, -11.38, 23.44], [-0.89, -0.75, 23.42], [-10.84, -5.62, 23.48], [-4.15, -7.25, 23.06], [-11.24, -9.41, 25.11], [-3.4, -3.04, 24.65], [-4.94, -12.11, 24.74], [-4.85, -6.28, 24.52], [-11.49, -11.83, 24.72], [-3.31, -0.53, 24.66], [-3.16, -5.81, 24.76], [-10.17, -6.56, 26.16], [-4.81, -1.46, 35.93], [-2.6, -1.09, 33.16], [-3.07, -2.7, 30.09], [-2.44, -1.0, 26.76], [-7.79, -3.9, 35.93], [-5.58, -3.54, 33.16], [-6.55, -4.59, 30.18], [-5.32, -3.62, 27.14], [-1.33, -2.68, 35.93], [-9.06, -2.31, 33.16], [-10.16, -4.05, 30.01], [-9.16, -2.19, 27.66], [-7.29, -7.57, 35.93], [-5.08, -7.2, 33.16], [-6.15, -8.53, 30.25], [-4.76, -7.48, 27.65], [-10.77, -6.35, 35.93], [-8.56, -5.98, 33.16], [-9.12, -7.46, 30.27], [-7.93, -6.01, 26.84], [-4.31, -5.13, 35.93], [-2.1, -4.76, 33.16], [-3.01, -6.03, 30.11], [-11.84, -5.0, 26.45], [-10.27, -10.02, 35.93], [-8.06, -9.65, 33.16], [-8.92, -11.12, 29.89], [-8.14, -9.93, 27.15], [-3.81, -8.79, 35.93], [-11.54, -8.42, 33.16], [-12.33, -9.83, 30.13], [-11.04, -8.22, 27.75], [-8.29, -0.24, 35.93], [-11.05, -12.09, 33.16], [-6.81, -1.32, 30.13], [-11.56, -12.1, 27.01], [-6.79, -11.24, 35.93], [-4.59, -10.87, 33.16], [-0.6, -0.11, 30.29], [-4.64, -10.6, 27.48]], "relaxed_positions_A": [[-6.46, -9.17, 7.27], [-8.44, -3.06, 7.27], [-4.97, -0.0, 7.63], [-9.94, -6.12, 7.63], [-6.43, -11.29, 7.33], [-8.48, -0.94, 7.34], [-8.48, -5.18, 7.33], [-6.43, -7.05, 7.33], [-9.04, -9.17, 8.77], [-5.87, -3.06, 8.76], [-2.48, -0.0, 8.69], [-7.45, -6.11, 8.69], [-9.05, -11.24, 8.85], [-5.86, -0.98, 8.85], [-5.86, -5.13, 8.85], [-9.05, -7.09, 8.85], [-6.59, -9.17, 10.22], [-8.32, -3.06, 10.22], [-4.97, -0.0, 10.31], [-9.94, -6.11, 10.31], [-6.61, -11.28, 10.23], [-8.3, -0.95, 10.23], [-8.3, -5.17, 10.23], [-6.61, -7.06, 10.23], [-9.1, -9.17, 11.67], [-5.81, -3.06, 11.67], [-7.46, -12.22, 11.66], [-7.45, -6.11, 11.66], [-9.11, -11.27, 11.7], [-5.8, -0.96, 11.7], [-5.8, -5.16, 11.7], [-9.11, -7.07, 11.7], [-6.63, -9.17, 13.12], [-8.28, -3.06, 13.12], [-4.97, 0.0, 13.12], [-9.94, -6.11, 13.12], [-6.63, -11.27, 13.12], [-8.28, -0.95, 13.12], [-8.28, -5.16, 13.12], [-6.63, -7.07, 13.12], [-9.11, -9.17, 14.55], [-5.8, -3.06, 14.55], [-2.48, 0.0, 14.55], [-7.45, -6.11, 14.55], [-9.11, -11.27, 14.55], [-5.8, -0.95, 14.55], [-5.8, -5.16, 14.55], [-9.11, -7.07, 14.55], [-6.63, -9.17, 15.99], [-8.28, -3.06, 15.99], [-4.97, 0.0, 15.99], [-9.94, -6.11, 15.99], [-6.63, -11.27, 15.99], [-8.28, -0.95, 15.99], [-8.28, -5.16, 15.99], [-6.63, -7.07, 15.99], [-9.11, -9.17, 17.42], [-5.8, -3.06, 17.42], [-2.48, 0.0, 17.42], [-7.45, -6.11, 17.42], [-9.11, -11.27, 17.42], [-5.8, -0.95, 17.42], [-5.8, -5.16, 17.42], [-9.11, -7.07, 17.42], [-6.63, -9.17, 18.86], [-8.28, -3.06, 18.86], [-4.97, 0.0, 18.86], [-9.94, -6.11, 18.86], [-6.63, -11.27, 18.86], [-8.28, -0.95, 18.86], [-8.28, -5.16, 18.86], [-6.63, -7.07, 18.86], [-9.1, -9.21, 20.37], [-5.8, -3.07, 20.4], [-2.44, -0.04, 20.26], [-7.48, -6.13, 20.24], [-9.07, -11.31, 20.25], [-5.81, -0.98, 20.21], [-5.82, -5.16, 20.32], [-9.12, -7.1, 20.19], [-6.49, -9.2, 21.71], [-8.31, -3.1, 21.99], [-4.94, -0.07, 21.57], [-9.98, -6.33, 21.64], [-6.58, -11.29, 21.71], [-8.28, -0.98, 21.79], [-8.42, -5.22, 21.77], [-6.66, -7.12, 21.61], [-8.16, -9.36, 23.8], [-6.49, -2.6, 24.88], [-2.52, 0.0, 23.04], [-7.57, -6.29, 22.98], [-9.13, -11.33, 22.94], [-5.77, -1.15, 22.88], [-5.99, -5.37, 23.23], [-9.11, -7.42, 22.79], [-5.64, -8.83, 24.48], [-8.75, -3.94, 24.7], [-4.86, -0.29, 24.15], [-9.76, -7.07, 24.46], [-6.08, -11.65, 26.01], [-8.69, -0.44, 26.07], [-8.16, -6.21, 24.67], [-5.71, -5.83, 26.14], [-11.43, -9.17, 7.27], [-3.47, -3.06, 7.27], [-9.94, -0.0, 7.63], [-4.97, -6.12, 7.63], [-11.4, -11.29, 7.33], [-3.51, -0.94, 7.34], [-3.51, -5.18, 7.33], [-11.4, -7.05, 7.33], [-4.07, -9.17, 8.77], [-10.84, -3.06, 8.76], [-7.45, -0.0, 8.69], [-12.42, -6.11, 8.69], [-14.02, -11.24, 8.85], [-0.89, -0.98, 8.85], [-10.83, -5.13, 8.85], [-4.08, -7.09, 8.85], [-11.56, -9.17, 10.22], [-3.35, -3.06, 10.22], [-0.0, -0.0, 10.31], [-4.97, -6.11, 10.31], [-11.58, -11.28, 10.23], [-3.33, -0.95, 10.23], [-3.33, -5.17, 10.23], [-11.58, -7.06, 10.23], [-4.13, -9.17, 11.67], [-10.78, -3.06, 11.67], [-12.43, -12.22, 11.66], [-2.49, -6.11, 11.66], [-14.08, -11.27, 11.7], [-0.83, -0.96, 11.7], [-10.77, -5.16, 11.7], [-4.14, -7.07, 11.7], [-11.6, -9.17, 13.12], [-3.31, -3.06, 13.12], [-9.94, 0.0, 13.12], [-4.97, -6.11, 13.12], [-11.6, -11.27, 13.12], [-3.31, -0.95, 13.12], [-3.31, -5.16, 13.12], [-11.6, -7.07, 13.12], [-4.14, -9.17, 14.55], [-10.77, -3.06, 14.55], [-7.45, 0.0, 14.55], [-12.42, -6.11, 14.55], [-14.08, -11.27, 14.55], [-0.83, -0.95, 14.55], [-10.77, -5.16, 14.55], [-4.14, -7.07, 14.55], [-11.6, -9.17, 15.99], [-3.31, -3.06, 15.99], [-9.94, 0.0, 15.99], [-4.97, -6.11, 15.99], [-11.6, -11.27, 15.99], [-3.31, -0.95, 15.99], [-3.31, -5.16, 15.99], [-11.6, -7.07, 15.99], [-4.14, -9.17, 17.42], [-10.77, -3.06, 17.42], [-7.45, 0.0, 17.42], [-12.42, -6.11, 17.42], [-14.08, -11.27, 17.42], [-0.83, -0.95, 17.42], [-10.77, -5.16, 17.42], [-4.14, -7.07, 17.42], [-11.6, -9.17, 18.86], [-3.31, -3.06, 18.86], [-9.94, 0.0, 18.86], [-4.97, -6.11, 18.86], [-11.6, -11.27, 18.86], [-3.31, -0.95, 18.86], [-3.31, -5.16, 18.86], [-11.6, -7.07, 18.86], [-4.07, -9.17, 20.35], [-10.75, -3.09, 20.41], [-7.46, -0.02, 20.27], [-2.52, -6.13, 20.3], [-14.06, -11.28, 20.36], [-0.79, -0.98, 20.33], [-10.81, -5.2, 20.37], [-4.16, -7.06, 20.28], [-11.57, -9.22, 21.92], [-3.25, -3.13, 21.93], [-9.89, -0.01, 21.81], [-5.03, -6.17, 21.73], [-11.56, -11.29, 21.68], [-3.24, -1.03, 21.68], [-3.34, -5.22, 21.87], [-11.67, -7.14, 21.72], [-3.23, -9.56, 25.36], [-11.1, -2.79, 24.32], [-12.26, -12.24, 23.07], [-2.64, -6.36, 23.2], [-13.82, -11.41, 23.47], [-0.85, -0.68, 23.4], [-10.96, -5.89, 23.82], [-4.27, -7.21, 23.1], [-10.6, -9.56, 24.74], [-3.87, -3.15, 24.7], [-4.86, -12.15, 24.77], [-5.03, -6.11, 24.49], [-11.35, -11.77, 24.66], [-3.21, -0.51, 24.68], [-3.33, -6.05, 25.0], [-10.11, -6.8, 26.25], [-4.56, -1.66, 36.03], [-2.35, -1.29, 33.26], [-3.12, -3.21, 30.15], [-2.52, -1.24, 26.78], [-7.54, -4.11, 36.03], [-5.33, -3.74, 33.26], [-6.14, -5.59, 30.45], [-5.38, -3.79, 27.42], [-1.08, -2.88, 36.03], [-8.81, -2.51, 33.26], [-9.62, -4.48, 30.24], [-8.9, -2.42, 27.29], [-7.05, -7.77, 36.03], [-4.84, -7.4, 33.26], [-5.82, -9.14, 30.24], [-4.46, -7.49, 27.22], [-10.52, -6.55, 36.03], [-8.31, -6.18, 33.26], [-9.08, -8.08, 30.37], [-7.94, -6.21, 26.98], [-4.06, -5.33, 36.03], [-1.85, -4.96, 33.26], [-2.71, -6.76, 30.22], [-11.63, -5.05, 26.24], [-10.03, -10.22, 36.03], [-7.82, -9.85, 33.26], [-8.75, -11.64, 29.91], [-7.58, -9.93, 26.68], [-3.57, -9.0, 36.03], [-11.3, -8.63, 33.26], [-12.15, -10.49, 30.45], [-11.0, -8.53, 27.57], [-8.04, -0.44, 36.03], [-10.8, -12.29, 33.26], [-6.7, -1.86, 30.2], [-11.34, -12.22, 26.96], [-6.55, -11.44, 36.03], [-4.34, -11.07, 33.26], [-0.36, -0.81, 30.38], [-4.53, -11.1, 27.8]], "largest_force_eV_per_A": 0.078}, "notes_on_the_results": {"warnings": ["The joined cell has rearranged, moving an atom of Ag in AgAlO₂ by 2.4 Å, and another search could end elsewhere.", "The crystals have begun to react or mix, and the values include that. These atoms have lost at least half of their shortest bonds to their own crystal, and are bonded to the other: 7 Ag of AgAlO₂ (from O to Pr), 2 O of AgAlO₂ (from Al to Pr) and 2 O of AgAlO₂ (from Ag to Pr)."]}, "run_times": ["structure search with the learned potential PET-MAD and D3 (248 atoms): 1,225 s on 16 vCPUs (AMD EPYC).", "r²SCAN+rVV10 potentials and edges of a bulk crystal in our DFT code (8 atoms): 3 s on 16 vCPUs (AMD EPYC).", "HSE06 band edges of a bulk crystal in our DFT code (8 atoms): 8 s on 16 vCPUs (AMD EPYC).", "r²SCAN+rVV10 relaxation of a slab in our DFT code, 4 runs (208 to 248 atoms): 214 to 3,450 s each on 16 vCPUs (AMD EPYC, Intel Xeon).", "r²SCAN+rVV10 single point of a slab in our DFT code (248 atoms): 455 s on 60 vCPUs (Intel Xeon).", "r²SCAN+rVV10 single point of a slab in our DFT code (208 atoms): 331 s on 16 vCPUs (AMD EPYC).", "r²SCAN+rVV10 relaxation of a slab in our DFT code (40 atoms): 331 s on 16 vCPUs (AMD EPYC).", "r²SCAN+rVV10 single point of a slab in our DFT code (40 atoms): 220 s on 16 vCPUs (Intel Xeon)."]}